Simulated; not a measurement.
{"formula": "ScZrNi", "space_group": "Pnma", "property": "plasma frequency and Fermi velocity", "method": {"name": "r²SCAN", "program": "The DFT code and BoltzTraP2 26.3.1", "known_error": "In our tests on 28 metals, its plasma frequencies missed the measured ones by 13% in the median and were mostly too high, most of all in the magnets Fe and FeSn, at 1.7 and 2.6 times the measured."}, "notes": ["BoltzTraP2 interpolated the bands from 156 irreducible k-points. The sums over the Fermi surface are at 300 K, without spin–orbit coupling. The plasma frequency is Drude's, unscreened. All electrons are taken to have one mean free path λ, which isn't calculated. Correlations that make electrons heavier are left out."], "values": {"plasma_frequency_eV": 2.54, "rms_fermi_velocity_1e5_m_per_s": 2.55, "resistivity_times_mean_free_path_1e-16_ohm_m2": 22.5, "lowest_plasma_frequency_eV": 2.24, "highest_plasma_frequency_eV": 2.93, "resistivity_times_mean_free_path_along_best_axis_1e-16_ohm_m2": 16.3, "resistivity_times_mean_free_path_along_worst_axis_1e-16_ohm_m2": 29.7}, "structure": {"cell": {"a": 6.459, "b": 4.546, "c": 7.69}, "sites": [["Sc", "4c", 0.0167, 0.25, 0.1752], ["Zr", "4c", 0.1489, 0.25, 0.5893], ["Ni", "4c", 0.2602, 0.25, 0.9146]], "relaxed_in": "r²SCAN", "starting_structure": "a guess, made by putting other elements into another crystal's structure, and relaxing or resizing it with learned potentials"}, "ground_state": {"method": "r²SCAN", "program": "dft", "energy_above_hull_meV_per_atom": 0, "magnetic_order": "none"}, "notes_on_the_results": {"notes": ["The plasma frequency is 2.93 eV along a, 2.40 along b and 2.24 along c, with a root mean square of 2.54. On their own k-mesh, these sums have 0.71 states per eV and atom at the Fermi level.", "The resistivity times λ is 16.3 × 10⁻¹⁶ Ω m² along a, 26.1 along b and 29.7 along c, with a harmonic mean of 22.5."]}, "run_times": {"this_property": ["r²SCAN single point with band energies, 3 runs (12 atoms, 200 k-points): from 13 s (bands at 70 k-points) to 28 s (bands at 320 k-points) on 16 vCPUs (AMD EPYC), summing to 54 s.", "BoltzTraP2, band interpolation and Boltzmann transport, 2 runs (12 atoms, 8 bands): 2 s (70 irreducible k-points) and 3 s (156 irreducible k-points) on 4 vCPUs (AMD EPYC).", "Together these used 15 vCPU-minutes."]}}